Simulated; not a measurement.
{"property": "energy of slip along a plane", "host": "NiGe", "host_structure": "MnP-type", "slip": "slip by [0 0 1] on (0 1 0)", "series": ["The slip by [0 0 1] on (0 1 0) in MnP-type crystals", "Slip in MnP-type NiGe"], "definition": "It's the generalised stacking-fault energy: the excess over the perfect crystal, for each unit of area, as the crystal above a plane slips on that below. Its highest value is the unstable fault energy, and isn't a dislocation's Peierls barrier. On the straight path the atoms and the cell relax only along the normal. Its second half mirrors its first. On the free path they also relax sideways, at right angles to the vector. No atom relaxes along the vector, and the plane keeps its smallest cell, so a lower route may exist. This slip was chosen for its wide gap and short vector, and needn't be one that the crystal uses. Where the plane has unlike gaps between its layers of atoms, the curve is for one of them, which the structure shows.", "method": "r²SCAN, with plane waves and PAW, in a leaning periodic cell of 48 atoms with no vacuum, and one slip plane in its 21 Å. The learned potential PET-MAD mapped 187 shifts, up to 2.0 Å to either side of the straight path. Its lowest route gave the free path's starts. The plane waves faded out smoothly about a cutoff of 480 eV, with Gaussian smearing of 0.2 eV, and energies are taken to zero width. It was relaxed on 6×6×2 k-points, and its energy is on 11×10×2. The DFT code's search for lower electronic states ran on each final structure, on the coarser mesh, and included magnetic ones. PBEsol, RPBE and LDA repeated the highest points as single points on r²SCAN's structures, at 360, 360 and 360 eV. The structures were scaled by 0.997 for PBEsol, 1.020 for RPBE and 0.987 for LDA, which brings the pure host to that functional's own volume. There is no spin–orbit coupling, and no vibration or temperature. Neighbours are listed out to 2.84 Å, or to 1.22 times the nearest one's distance if that is more.", "known_errors": "The energy of slip hasn't been checked against measurements. Cells half as long again moved six curves' tops by 0.3% on average. A search on a wider grid, with about four times the points, found no lower unbroken path for any of 20 curves drawn at random.", "geometry_r2SCAN": {"vector_in_the_printed_cells_ang": [0.0, 5.809, 0.0], "its_length_ang": 5.809, "gap_between_the_atomic_planes_ang": 1.723}, "straight_path": {"highest_energy_mJ_per_m2": {"r2SCAN": 1672, "PBEsol": 1729, "RPBE": 1394, "LDA": 1819}, "agreement": "The methods agree on the sign. They span 425, or 26% of their mean size.", "its_share_of_the_vector": 0.4, "steepest_slope_r2SCAN_GPa": 16.39, "curve_r2SCAN": {"share_of_the_vector": [0.062, 0.125, 0.188, 0.25, 0.312, 0.375, 0.4, 0.438, 0.5], "energy_mJ_per_m2": [276, 846, 1337, 1595, 1662, 1671, 1672, 1671, 1670], "restoring_stress_GPa": [13.62, 15.55, 10.35, 3.74, 0.52, 0.13, 0.06, -0.07, 0.0], "expansion_along_the_normal_ang": [0.05, 0.17, 0.3, 0.4, 0.44, 0.48, 0.49, 0.51, 0.53], "shortest_distance_across_the_plane_ang": ["Ge–Ni 2.31", "Ge–Ni 2.31", "Ge–Ni 2.34", "Ge–Ni 2.39", "Ge–Ni 2.46", "Ni–Ni 2.45", "Ni–Ni 2.46", "Ge–Ge 2.45", "Ge–Ge 2.45"]}, "at_the_highest_point_r2SCAN": {"on_the_coarser_mesh_mJ_per_m2": 1670, "nearest_inequivalent_atoms": [{"element": "Ge", "height_ang": -2.79, "neighbours_ang": "1 Ni at 2.325, 1 Ni at 2.341, 1 Ni at 2.365, 1 Ni at 2.413, 1 Ni at 2.462, 1 Ni at 2.487, 1 Ge at 2.806", "bader_charge_e": 0.19}, {"element": "Ge", "height_ang": -2.79, "neighbours_ang": "1 Ni at 2.283, 1 Ni at 2.325, 1 Ni at 2.410, 1 Ni at 2.418, 1 Ni at 2.469, 1 Ni at 2.487, 1 Ge at 2.775", "bader_charge_e": 0.19}, {"element": "Ni", "height_ang": -1.22, "neighbours_ang": "1 Ge at 2.283, 1 Ge at 2.327, 1 Ge at 2.341, 1 Ni at 2.456, 1 Ge at 2.487, 2 Ni at 2.740, 1 Ni at 2.764", "bader_charge_e": -0.16}, {"element": "Ge", "height_ang": -1.17, "neighbours_ang": "1 Ni at 2.326, 1 Ni at 2.346, 1 Ni at 2.390, 1 Ge at 2.471, 1 Ni at 2.487, 1 Ge at 2.775", "bader_charge_e": 0.11}, {"element": "Ge", "height_ang": -1.12, "neighbours_ang": "1 Ni at 2.327, 1 Ni at 2.371, 1 Ni at 2.437, 1 Ge at 2.471, 1 Ni at 2.487, 1 Ni at 2.683, 1 Ge at 2.806", "bader_charge_e": 0.11}, {"element": "Ni", "height_ang": -1.1, "neighbours_ang": "1 Ge at 2.326, 1 Ge at 2.365, 1 Ge at 2.418, 1 Ge at 2.487, 1 Ni at 2.552, 1 Ge at 2.683, 2 Ni at 2.740, 1 Ni at 2.822", "bader_charge_e": -0.09}], "cell_ang": [[5.311, 0.0, 0.0], [0.0, 5.809, 0.0], [0.0, 2.324, 21.172]], "atoms_ang": ["Ni 2.682 4.024 0.870", "Ni 0.027 4.690 0.868", "Ge 3.667 0.498 0.871", "Ge 1.012 2.407 0.871", "Ni 5.284 1.119 2.592", "Ni 2.628 1.786 2.597", "Ge 4.299 3.403 2.590", "Ge 1.643 5.311 2.591", "Ni 2.682 4.024 4.308", "Ni 0.027 4.690 4.305", "Ge 3.667 0.498 4.322", "Ge 1.012 2.407 4.322", "Ni 5.284 1.119 6.041", "Ni 2.628 1.786 6.034", "Ge 4.299 3.403 6.034", "Ge 1.643 5.311 6.035", "Ni 2.682 4.024 7.762", "Ni 0.027 4.690 7.746", "Ge 3.667 6.307 7.791", "Ge 1.012 2.407 7.793", "Ni 5.284 1.119 9.366", "Ni 2.628 1.786 9.480", "Ge 4.299 3.403 9.409", "Ge 1.643 5.311 9.460", "Ni 2.682 6.348 11.706", "Ni 0.027 7.014 11.820", "Ge 3.667 2.822 11.726", "Ge 1.012 4.731 11.777", "Ni 5.284 3.443 13.440", "Ni 2.628 4.109 13.424", "Ge 4.299 5.726 13.393", "Ge 1.643 1.826 13.395", "Ni 2.682 6.348 15.152", "Ni 0.027 7.014 15.145", "Ge 3.667 2.822 15.151", "Ge 1.012 4.731 15.152", "Ni 5.284 3.443 16.880", "Ni 2.628 4.109 16.878", "Ge 4.299 5.726 16.864", "Ge 1.643 7.635 16.864", "Ni 2.682 6.348 18.589", "Ni 0.027 7.014 18.594", "Ge 3.667 2.822 18.595", "Ge 1.012 4.731 18.596", "Ni 5.284 3.443 20.318", "Ni 2.628 4.109 20.316", "Ge 4.299 5.726 20.315", "Ge 1.643 7.635 20.315"]}}, "free_path": "It leapt 2.0 Å sideways between two points, past a ridge that wasn't calculated, so it gives no barrier.", "perfect_crystal_r2SCAN": {"space_group": "Pnma (62)", "unstrained_cell_to_which_the_indices_refer": {"a_ang": 5.31, "b_ang": 3.446, "c_ang": 5.809, "alpha": 90.0, "beta": 90.0, "gamma": 90.0}, "bulk_modulus_at_fixed_shape_and_sites_GPa": 160, "atoms": [{"element": "Ni", "neighbours_ang": "1 Ge at 2.325, 2 Ge at 2.389, 2 Ge at 2.443, 1 Ge at 2.487, 2 Ni at 2.738, 2 Ni at 2.825", "bader_charge_e": -0.16}, {"element": "Ge", "neighbours_ang": "1 Ni at 2.325, 2 Ni at 2.389, 2 Ni at 2.443, 1 Ni at 2.487", "bader_charge_e": 0.16}]}, "run_times": ["r²SCAN relaxation of the perfect crystal, in the DFT code (8 atoms): 124 s on 8 vCPUs (AMD EPYC).", "a search of paths of slip on the learned potential PET-MAD (32 atoms): 69 s on 16 vCPUs (AMD EPYC).", "r²SCAN single points of the perfect crystal, in the DFT code (48 atoms): 243 s on 8 vCPUs (AMD EPYC).", "r²SCAN relaxations and single points along a slip, in the DFT code, 25 runs (48 atoms): 305 to 1,085 s each on 16 vCPUs (AMD EPYC).", "PBEsol search for the perfect crystal's volume, in the DFT code (8 atoms): 33 s on 8 vCPUs (AMD EPYC).", "PBEsol single points on r²SCAN's structures, in the DFT code (48 atoms): 869 s on 16 vCPUs (Intel Xeon).", "RPBE search for the perfect crystal's volume, in the DFT code (8 atoms): 63 s on 8 vCPUs (AMD EPYC 9755).", "RPBE single points on r²SCAN's structures, in the DFT code (48 atoms): 740 s on 16 vCPUs (Intel Xeon).", "LDA search for the perfect crystal's volume, in the DFT code (8 atoms): 32 s on 8 vCPUs (AMD EPYC).", "LDA single points on r²SCAN's structures, in the DFT code (48 atoms): 279 s on 16 vCPUs (AMD EPYC)."]}